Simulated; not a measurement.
{"title": "On bare rutile SnO₂(110), one Sn atom takes 3 HCOO", "sort": "removal by an acid", "series": [{"series": "On oxides, a metal atom takes 3 HCOO", "what_changes": "the surface", "here": "bare rutile SnO₂(110)"}, {"series": "On the (110) face of a rutile dioxide, a metal atom takes 3 HCOO", "what_changes": "the compound", "here": "SnO₂"}, {"series": "On bare rutile SnO₂(110), one Sn atom takes 3 of an anionic ligand", "what_changes": "the ligand", "here": "HCOO"}, {"series": "On bare rutile SnO₂(110), one Sn atom takes one HCOO after another", "what_changes": "their number", "here": 3}], "method": "The structures were to be converged with r²SCAN+rVV10 on a slab, in the DFT code, after any search for them with a learned potential.", "no_result": "DFT gave no minimum for the Sn atom with 2 HCOO on it. As it relaxed the proposed forms, a ligand was no longer bonded to the reacting atom.", "run_times": ["r²SCAN+rVV10 relaxation, with the learned potential PET-MAD choosing the steps, 8 runs (144 to 159 atoms): 62 to 582 s each on 16 vCPUs (AMD EPYC, Intel Xeon).", "r²SCAN+rVV10 single point, with a search for lower electronic states, 8 runs (144 to 159 atoms): 75 to 751 s each on 16 vCPUs (AMD EPYC, Intel Xeon).", "search for low forms with the learned potential PET-MAD and D3(BJ), 7 runs (147 to 159 atoms): 958 to 9,842 s each on 16 vCPUs (AMD EPYC, Intel Xeon).", "search for low forms with the learned potential PET-MAD and D3(BJ) (144 atoms): 1,638 s on 32 vCPUs (Intel Xeon).", "rev-vdW-DF2 single point, with a search for lower electronic states, 2 runs (144 to 159 atoms): 55 to 77 s each on 16 vCPUs (AMD EPYC).", "RPBE single point, with a search for lower electronic states, 2 runs (144 to 159 atoms): 53 to 64 s each on 16 vCPUs (AMD EPYC).", "HSE06-D3(BJ) single point, with a search for lower electronic states (144 atoms): 14 s on one H200.", "ωB97M-V single point, with a search for lower electronic states (144 atoms): 31 s on one H200.", "HSE06-D3(BJ) single point, with a search for lower electronic states (159 atoms): 607 s on 16 vCPUs (Intel Xeon).", "ωB97M-V single point, with a search for lower electronic states (159 atoms): 2,358 s on 16 vCPUs (Intel Xeon).", "search for a molecule's low forms with the learned potential OrbMol-v2 (5 atoms): 11 s on 8 vCPUs (AMD EPYC).", "r²SCAN+rVV10 relaxation of a molecule in the DFT code, with the learned potential OrbMol-v2 choosing the steps (5 atoms): 16 s on 16 vCPUs (AMD EPYC).", "r²SCAN+rVV10 single point of a molecule in the DFT code, with a search for lower electronic states (5 atoms): 40 s on 8 vCPUs (AMD EPYC).", "rev-vdW-DF2 single point of a molecule in the DFT code, with a search for lower electronic states (5 atoms): 21 s on 8 vCPUs (AMD EPYC).", "RPBE single point of a molecule in the DFT code, with a search for lower electronic states (5 atoms): 13 s on 8 vCPUs (AMD EPYC).", "HSE06-D3(BJ) single point of a molecule in the DFT code, with a search for lower electronic states (5 atoms): 28 s on 8 vCPUs (AMD EPYC).", "ωB97M-V single point of a molecule in the DFT code, with a search for lower electronic states (5 atoms): 72 s on 8 vCPUs (AMD EPYC)."]}